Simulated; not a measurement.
{"series": "Adsorption of CCTBA on monoclinic ZrO₂(-111)", "what_changes": "how the surface is ended", "about": "These values are gathered from the members' own records, and the series may have further members that aren't given here. A pair of members is compared in the methods that have both. The methods disagree on it if two put it in opposite orders, each by more than any stated margin, and it's otherwise too close to tell if one is within that margin. Signs are counted likewise. A percentage is null where the mean size is within the margin. Agreement between methods doesn't show that they're right.", "quantities": [{"quantity": "adsorption energy, in eV", "methods_and_checks": ["Plane-wave PAW DFT, with one adsorbate in a periodic slab's cell. A learned potential proposed the poses, r²SCAN+rVV10 relaxed the best, and the other functionals took its lowest structure, which they relaxed again on metals and left as it was elsewhere, so another form may be lower in them. Each value is for the lowest structure found in which the adsorbate stays whole, counted from the clean slab and the free adsorbate, and is negative for binding. A member that reacted in every start, or in effect in its lowest structure, is missing. Reactions weren't searched for and no barrier was calculated, so a member with no remark on a lower product may be only metastable too. Members can also differ in their cell, as each one's coverage shows, and unlike surfaces in their slab's thickness and in how fully they're ended."], "members": [{"member": "bare monoclinic ZrO₂(-111)", "note": "0.8 per nm²; O bonded to the surface's Zr at 2.22 Å; the search also met a lower product of a reaction, at -2.07 eV in r²SCAN+rVV10; its class is unchecked against measurements", "r²SCAN+rVV10": -1.84, "rev-vdW-DF2": -1.36, "RPBE-D3": -0.83, "HSE06-D3": -2.0, "ωB97M-V": -1.75}, {"member": "fluorinated monoclinic ZrO₂(-111), with 18.0 F per nm²", "note": "0.8 per nm²; O bonded to the surface's Zr at 2.56 Å; counted from a metastable form of the clean slab; its class is unchecked against measurements", "r²SCAN+rVV10": -0.94, "rev-vdW-DF2": -0.66, "RPBE-D3": -0.53, "HSE06-D3": -1.0, "ωB97M-V": -0.96}, {"member": "hydroxylated monoclinic ZrO₂(-111), with 4.5 bridging OH per nm²", "note": "0.8 per nm²; O bonded to the surface's Zr at 2.71 Å, hydrogen-bonded; the search also met a lower product of a reaction, at -1.50 eV in r²SCAN+rVV10; its class is unchecked against measurements", "r²SCAN+rVV10": -1.22, "rev-vdW-DF2": -0.91, "RPBE-D3": -1.0, "HSE06-D3": -1.38, "ωB97M-V": -1.28}], "agreement": {"margin": 0.05, "all methods": {"on_each_member's_sign": {"agree": 3, "disagree": 0}, "on_each_pair's_order": {"agree": 2, "disagree": 1}}, "rev-vdW-DF2 against r²SCAN+rVV10": {"on_each_member's_sign": {"agree": 3, "disagree": 0}, "on_each_pair's_order": {"agree": 3, "disagree": 0}, "mean_difference": 0.357, "mean_absolute_difference_as_percent_of_the_mean_size": 26.8, "mean_absolute_difference_in_changes_between_members_as_percent_of_their_mean_size": 22.2}, "RPBE-D3 against r²SCAN+rVV10": {"on_each_member's_sign": {"agree": 3, "disagree": 0}, "on_each_pair's_order": {"agree": 2, "disagree": 1}, "mean_difference": 0.547, "mean_absolute_difference_as_percent_of_the_mean_size": 41.0, "mean_absolute_difference_in_changes_between_members_as_percent_of_their_mean_size": 87.8}, "HSE06-D3 against r²SCAN+rVV10": {"on_each_member's_sign": {"agree": 3, "disagree": 0}, "on_each_pair's_order": {"agree": 3, "disagree": 0}, "mean_difference": -0.127, "mean_absolute_difference_as_percent_of_the_mean_size": 9.5, "mean_absolute_difference_in_changes_between_members_as_percent_of_their_mean_size": 11.1}, "ωB97M-V against r²SCAN+rVV10": {"on_each_member's_sign": {"agree": 3, "disagree": 0}, "on_each_pair's_order": {"agree": 3, "disagree": 0}, "mean_difference": 0.00333, "mean_absolute_difference_as_percent_of_the_mean_size": 4.3, "mean_absolute_difference_in_changes_between_members_as_percent_of_their_mean_size": 16.7}}}]}